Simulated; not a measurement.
{"formula": "K3YAs2S8", "space_group": "C2/c", "property": "orbital make-up of the electronic states", "method": {"name": "r²SCAN+rVV10, with Löwdin's projections of the states", "program": "our DFT code", "known_error": "In our tests on 61 crystals, our DFT code and VASP agreed within 0.05 eV on a centre and 1 point on a share nine times in ten, but another choice of orbitals often changes a share by 10 to 60% of itself, and typically moves a centre by 0.1 eV, or by 0.3 for an early metal's d and 0.7 for a metal's p."}, "notes": ["Our DFT code projects the states on free atoms' orbitals, made orthogonal by Löwdin's method, and our own script averages over energy, so counts and shares are approximate.", "A shell's centre is the mean energy of the middle 80% of its filled states, over all its element's atoms, and its marks are the means around their 10% and 90% points. Its count includes its share of the bonds, so a formally empty shell has one too.", "Energies are from the valence-band top, and states are counted down to −17 eV. A shell may have gaps between its marks, so its centre is a mean and needn't be a level. Weight in a distant band can pull a mark far out, and the centre too.", "The shares of the highest filled and the lowest empty state are means over any states that are degenerate with them. Those within 0.3 eV can differ, since a flatter band nearby can outweigh that state.", "The rest of the states lies in shells that aren't named, such as most elements' outer s, or in no orbital, as between the atoms. Most metals' empty p shells aren't projected on, so their neighbours' counts and shares take in part of that weight.", "The d shell of Y is wide enough to take in part of the neighbours' states, so its weight in the filled states can be too high.", "The remaining notes are on the crystal's structure and ground state.", "The gap in r²SCAN+rVV10 is typically 20 to 30% too narrow, by our tests."], "values": {"filled_shells": {"K 3p": {"electrons_per_atom": 6.0, "centre_eV": -12.87, "lower_mark_eV": -13.3, "upper_mark_eV": -12.4}, "Y 4d": {"electrons_per_atom": 1.7, "centre_eV": null, "lower_mark_eV": null, "upper_mark_eV": -0.8}, "As 4s": {"electrons_per_atom": 1.4, "centre_eV": -12.93, "lower_mark_eV": -15.4, "upper_mark_eV": -8.1}, "As 4p": {"electrons_per_atom": 2.7, "centre_eV": null, "lower_mark_eV": null, "upper_mark_eV": -4.0}, "S 3p": {"electrons_per_atom": 4.7, "centre_eV": -1.94, "lower_mark_eV": -5.0, "upper_mark_eV": -0.5}}, "shares_within_0.3_eV_of_the_valence_band_top_percent": {"S 3p": 96, "Y 4d": 2, "the rest": 2}, "shares_within_0.3_eV_of_the_conduction_band_bottom_percent": {"S 3p": 52, "As 4s": 24, "Y 4d": 9, "As 4p": 1, "the rest": 14}, "shares_of_the_highest_filled_state_percent": {"S 3p": 98, "the rest": 2}, "shares_of_the_lowest_empty_state_percent": {"S 3p": 50, "As 4s": 22, "Y 4d": 6, "the rest": 21}}, "structure": {"cell": {"a": 10.32, "b": 18.526, "c": 8.739, "beta": 116.58}, "sites": [["K", "4a", 0, 0, 0], ["K", "4e", 0, 0.236, 0.25], ["K", "4e", 0, 0.4943, 0.25], ["Y", "4e", 0, 0.7435, 0.25], ["As", "8f", 0.2195, 0.3779, 0.1017], ["S", "8f", 0.0124, 0.356, 0.5208], ["S", "8f", 0.1794, 0.1759, 0.651], ["S", "8f", 0.2004, 0.1728, 0.0642], ["S", "8f", 0.2464, 0.0085, 0.8738]], "relaxed_in": "r²SCAN+rVV10", "starting_structure": "a guess, made by putting other elements into another crystal's structure, and relaxing or resizing it with learned potentials"}, "ground_state": {"method": "r²SCAN+rVV10", "program": "our DFT code", "energy_above_hull_meV_per_atom": 0, "magnetic_order": "none"}, "notes_on_the_results": {"notes": ["Part of Y 4d lies far down, among the s bands, which pull its lower mark down to −11.9 eV, and can pull its centre too, which comes out at −3.19 eV, so neither is given as a value.", "Part of As 4p lies far down, among the s bands, which pull its lower mark down to −12.4 eV, and can pull its centre too, which comes out at −6.83 eV, so neither is given as a value.", "The highest energy at which K 3p holds most of the states is −12.52 eV, with no empty range between that and the next filled states."]}, "run_times": {"this_property": ["Our DFT code, r²SCAN+rVV10 single point with density of states (28 atoms, 4×4×4 k-mesh, 8×8×8 k-mesh for the density of states): 3.1 min on 16 vCPUs (Intel Xeon)."]}}